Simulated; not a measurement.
{"formula": "Sr6Au(CN2)2N3", "space_group": "P2_12_12", "property": "orbital make-up of the electronic states", "method": {"name": "r²SCAN, with Löwdin's projections of the states", "program": "our DFT code", "known_error": "In our tests on 61 crystals, our DFT code and VASP agreed within 0.05 eV on a centre and 1 point on a share nine times in ten, but another choice of orbitals often changes a share by 10 to 60% of itself, and typically moves a centre by 0.1 eV, or by 0.3 for an early metal's d and 0.7 for a metal's p."}, "notes": ["Our DFT code projects the states on free atoms' orbitals, made orthogonal by Löwdin's method, and our own script averages over energy, so counts and shares are approximate.", "A shell's centre is the mean energy of the middle 80% of its filled states, over all its element's atoms, and its marks are the means around their 10% and 90% points. Its count includes its share of the bonds, so a formally empty shell has one too.", "What a shell has below the lowest energy that is counted, as in the 2s bands of N, O and F, is left out, so its count can be short.", "Energies are from the valence-band top, and states are counted down to −12 eV. A shell may have gaps between its marks, so its centre is a mean and needn't be a level. Weight in a distant band can pull a mark far out, and the centre too.", "The shares of the highest filled and the lowest empty state are means over any states that are degenerate with them. Those within 0.3 eV can differ, since a flatter band nearby can outweigh that state.", "The rest of the states lies in shells that aren't named, such as most elements' outer s, or in no orbital, as between the atoms. Most metals' empty p shells aren't projected on, so their neighbours' counts and shares take in part of that weight.", "The empty d shell of Sr is projected on for the shares, and not for the counts.", "The d shell of Sr is wide enough to take in part of the neighbours' states, so its weight in the filled states can be too high.", "These states are calculated without spin–orbit coupling, which would split Au 5d.", "The remaining notes are on the crystal's structure and ground state.", "The gap in r²SCAN is typically 20 to 30% too narrow, by our tests."], "values": {"filled_shells": {"Au 5d": {"electrons_per_atom": 9.4, "centre_eV": -4.21, "lower_mark_eV": -4.6, "upper_mark_eV": -2.7}, "C 2p": {"electrons_per_atom": 2.0, "centre_eV": -6.61, "lower_mark_eV": -6.9, "upper_mark_eV": -6.1}, "N 2p": {"electrons_per_atom": 4.4, "centre_eV": -2.9, "lower_mark_eV": -6.9, "upper_mark_eV": -0.3}}, "shares_within_0.3_eV_of_the_valence_band_top_percent": {"N 2p": 69, "Sr 4d": 18, "Au 5d": 9, "the rest": 3}, "shares_within_0.3_eV_of_the_conduction_band_bottom_percent": {"Sr 4d": 66, "N 2p": 9, "Au 5d": 1, "the rest": 24}, "shares_of_the_highest_filled_state_percent": {"N 2p": 68, "Sr 4d": 17, "Au 5d": 14, "the rest": 1}, "shares_of_the_lowest_empty_state_percent": {"Sr 4d": 67, "N 2p": 8, "the rest": 25}}, "structure": {"cell": {"a": 10.068, "b": 14.694, "c": 3.837}, "sites": [["Sr", "4c", 0.0675, 0.3897, 0.4634], ["Sr", "4c", 0.1094, 0.8296, 0.984], ["Sr", "4c", 0.2414, 0.5523, 0.9587], ["Au", "2a", 0, 0, 0.5144], ["C", "4c", 0.2216, 0.2136, 0.661], ["N", "2b", 0, 0.5, 0.9547], ["N", "4c", 0.1253, 0.2377, 0.8349], ["N", "4c", 0.1746, 0.6899, 0.4848], ["N", "4c", 0.1874, 0.9375, 0.5153]], "relaxed_in": "r²SCAN", "starting_structure": "a guess, made by putting other elements into another crystal's structure, and relaxing or resizing it with learned potentials"}, "ground_state": {"method": "r²SCAN", "program": "our DFT code", "energy_above_hull_meV_per_atom": 0, "magnetic_order": "none"}, "run_times": {"this_property": ["Our DFT code, r²SCAN single point with density of states, 2 runs (32 atoms, 63 k-points, 360-point k-mesh for the density of states): 2.9 to 3.0 min each on 16 vCPUs (AMD EPYC).", "Of these, the runs added for the analysis of the shells (methods run: r²SCAN) used 48 vCPU-minutes.", "Of these, the runs added for the analysis of the band edges (methods run: r²SCAN) used 46 vCPU-minutes.", "A calculation may also rest on runs that weren't added for it."]}}